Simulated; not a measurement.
{"material": "R-3m NaErS₂(0001) on P-3m1 CaMg₂Bi₂(0001)", "family": "junctions of semiconductors and insulators", "design": {"substrate": "CaMg2Bi2", "film": "NaErS2", "fit": 1}, "method": "One abrupt interface between two stoichiometric slabs in vacuum, at 0 K, with the film strained to the substrate. Indices are on the axes of each space group's standard setting. Each crystal was relaxed beforehand in r²SCAN+rVV10 in VASP. The learned potential PET-MAD ranked its faces and endings, and with D3 chose the arrangement, and but for magnetic metals and some other magnets set the film's thinning and inner displacements and each slab's far face, which DFT holds as they are. r²SCAN+rVV10 in our DFT code (PAW, 480 eV, dipole correction) relaxed up to 6 Å on each side of the interface, and the same atoms of each slab alone, for up to three pairs of endings. The values are those of the pair with the highest work of separation less the cost of its two cuts, which is the potential's less what the bare slabs gain in DFT. Band edges are those of the unstrained bulk crystals in HSE06, plus any spin–orbit shift, lined up by the atoms' potentials in each slab's middle, and followed to the interface along any field there. The spin–orbit shifts of CaMg₂Bi₂ are HSE06's own, on that build. They're how far the whole zone's edges move, against the mean potential, when the coupling is turned on. The spin–orbit shifts of NaErS₂ are from r²SCAN in VASP.", "check_against_measurements": {"summary": "The valence offsets were compared with published measurements on 103 pairs, whatever face was measured, and the conduction offsets on 40, many of them derived from measured gaps. They were 0.91 and 0.93 eV off (root mean square). Half of the valence offsets were within 0.38 eV, but 19 missed by over 1 eV, and the worst by 3.9 eV. Sorted afterwards, those with a face that is said to be made neutral by a partly filled plane, or with a warning of a field, did no better than predicting no change, and those with a gap of over 6 eV were about 1.2 eV off. The work and the dipole are unchecked. About a fifth of the library was added after this comparison: most of its magnets, ordered alloys and semimetals, every crystal of over 24 atoms, and those with Pr, Nd or a noble gas.", "properties": {"valence offset": {"bar": "missed, with a mean error in a change of 0.92 eV, against a bar of 0.35 and 1.76 for predicting no change", "least_change_taken_as_resolved": "0.95 eV"}, "conduction offset": {"bar": "missed, with a mean error in a change of 0.70 eV, against a bar of 0.35 and 1.42 for predicting no change", "least_change_taken_as_resolved": "0.95 eV"}}}, "known_limit": "Where our DFT code holds a lanthanide's 4f shell in the core, it uses pslibrary's PAW files with an added f projector. That projector was set by agreement with VASP, so a repeat in VASP isn't wholly independent. Our DFT code often warns that a k-mesh, which is shifted off Γ, lacks the crystal's symmetry. For 107 bulk crystals with that warning, the HSE06 gaps were within 0.1 eV of VASP's. Its effect on the slabs is untested.", "warnings": ["The 4f electrons of Er are held in the core, as for a trivalent atom, by pslibrary's PAW files with an added f projector that was set by agreement with VASP.", "Nothing tests how far the two crystals would react in time, or whether this interface could be grown. Other faces, endings or oxygen contents can give very different values."], "caution": "Some of these results are doubtful; see the notes after them.", "substrate": {"formula": "CaMg2Bi2", "space_group": "P-3m1", "lattice_lengths_A": [4.734, 4.734, 7.651], "face": "(0001)", "cells_in_the_ending": 1, "outer_planes_before_relaxing": "Mg, Bi at 1.0 Å, Ca at 2.8 Å", "on_the_relaxed_bare_face": "each element's outermost atom lies at a depth of 0.0 Å for Mg, 0.6 Å for Bi and 2.6 Å for Ca", "hse06_gap_eV": 0.5, "r2scan_rvv10_gap_without_spin_orbit_coupling_eV": 1.05, "spin_orbit_coupling_included": true, "bare_ionisation_energy_eV": 3.23, "bare_electron_affinity_eV": 2.72}, "film": {"formula": "NaErS2", "space_group": "R-3m", "lattice_lengths_A": [3.914, 3.914, 19.637], "face": "(0001)", "cells_in_the_ending": 2, "outer_planes_before_relaxing": "Na, S₂ at 1.8 Å", "on_the_relaxed_bare_face": "each element's outermost atom lies at a depth of 0.0 Å for Na, 1.3 Å for S and 2.7 Å for Er", "note": "The lattice lengths are the unstrained crystal's, and the bare levels the strained film's.", "hse06_gap_eV": 3.14, "r2scan_rvv10_gap_without_spin_orbit_coupling_eV": 2.64, "spin_orbit_coupling_included": true, "bare_ionisation_energy_eV": 4.19, "bare_electron_affinity_eV": 1.06}, "fit": "4 cells of NaErS₂(0001) on 3 of CaMg₂Bi₂(0001), with [11-20] along [1-100], in 58.2 Å² and 93 atoms; the film is strained by +4.8% and +4.8% in the plane and −3.9% along its normal", "values": {"valence_offset_eV": -2.92, "conduction_offset_eV": -0.29, "work_of_separation_J_per_m2": 0.52, "shortest_distance_across_A": 2.7, "interface_dipole_eV": -1.96, "alignment": "staggered (type II), with the lower conduction edge in NaErS₂ and the higher valence edge in CaMg₂Bi₂"}, "standard_errors": {}, "definitions": {"valence_offset_eV": "The film's valence edge less the substrate's.", "conduction_offset_eV": "The film's conduction edge less the substrate's.", "work_of_separation_J_per_m2": "The energy to part the interface into two relaxed slabs, with the film still strained.", "shortest_distance_across_A": "The shortest distance between an atom of the substrate and one of the film.", "interface_dipole_eV": "How far joining raises the film's levels against the substrate's, from where a common vacuum level puts them."}, "search": ["the learned potential PET-MAD, with D3's dispersion, relaxed 32 placings, and has a work of separation of 0.62 J/m² for this one", "CaMg₂Bi₂ ends, before relaxing and in one cell of its face, in Mg, Bi at 1.0 Å, Ca at 2.8 Å", "NaErS₂(0001) is made neutral by a partly filled outer plane, and ends, before relaxing and in 2 cells of its face, in Na, S₂ at 1.8 Å", "the potential has no spin, and was given Y in place of Er"], "other_endings": [], "bonding": "shortest distance across 2.70 Å (S–Mg, the film's atom first); contacts within 1.17 times their covalent radii and 0.7 Å of both atoms' shortest: S–Mg 3.4 per nm² at 2.70–2.72 Å, Na–Bi 5.2 per nm² at 3.02–3.41 Å, Na–Mg 6.9 per nm² at 3.11–3.45 Å", "structure": {"cell_A": [[0.0, 8.2, 0.0], [-7.101, -4.1, 0.0], [0.0, 0.0, 53.76]], "symbols": "Mg Bi Ca Bi Mg Mg Bi Ca Bi Mg Mg Bi Ca Bi Mg Mg Bi Ca Bi Mg Mg Bi Ca Bi Mg Mg Bi Ca Bi Mg Mg Bi Ca Bi Mg Mg Bi Ca Bi Mg Mg Bi Ca Bi Mg Na S S Er Er S S Na Na S S Er Er S S Na Na S S Er Er S S Na Na S S Er Er S S Na Na S S Er Er S S Na Na S S Er Er S S Na", "substrate_atoms": 45, "positions_from_the_learned_potential_A": [[-2.37, 1.37, 6.61], [-4.73, 2.74, 7.23], [-4.73, 0.0, 9.2], [-2.37, 1.37, 11.06], [-4.73, 2.73, 12.05], [-2.37, 1.37, 14.02], [-4.73, 2.73, 15.01], [-4.73, -0.0, 16.86], [-2.37, 1.37, 18.71], [-4.73, 2.73, 19.7], [-2.37, 1.37, 21.67], [-4.73, 2.73, 22.62], [-4.57, 0.07, 24.54], [-2.36, 1.3, 26.43], [-4.65, 2.54, 27.62], [-4.74, -2.73, 6.61], [-7.1, -1.36, 7.23], [-7.1, 4.1, 9.2], [-4.73, -2.73, 11.06], [-7.1, -1.37, 12.05], [-4.73, -2.73, 14.02], [-7.1, -1.37, 15.01], [0.0, 0.0, 16.86], [-4.73, -2.73, 18.71], [-7.1, -1.37, 19.7], [-4.73, -2.73, 21.67], [-7.1, -1.35, 22.74], [-7.1, 3.98, 24.47], [-4.7, 5.39, 26.52], [-0.0, 2.77, 26.12], [-0.0, 5.47, 6.61], [-2.37, -1.36, 7.23], [-2.36, 4.1, 9.2], [0.0, 5.47, 11.06], [-2.37, 6.83, 12.05], [0.0, 5.47, 14.02], [-2.37, 6.83, 15.01], [-2.37, 4.1, 16.86], [0.0, 5.47, 18.71], [-2.37, 6.83, 19.7], [0.0, 5.47, 21.67], [-2.37, -1.37, 22.62], [-2.53, 4.17, 24.53], [-0.09, 5.61, 26.37], [-2.53, -1.35, 27.8], [-6.75, -0.01, 47.15], [-4.45, -0.01, 45.78], [-0.83, 2.04, 45.86], [-2.09, 4.08, 44.41], [-5.58, -2.06, 44.31], [-6.83, -0.01, 42.91], [-3.21, 2.04, 42.91], [-0.87, 2.04, 41.16], [-4.42, -0.01, 41.16], [-5.61, -2.06, 39.43], [-2.06, 4.09, 39.43], [-3.24, 2.04, 38.01], [-6.79, -0.01, 38.01], [-0.87, 2.04, 36.6], [-4.42, -0.01, 36.6], [-2.06, 4.09, 34.87], [-5.61, -2.06, 34.87], [-6.77, -0.0, 33.09], [-3.26, 2.02, 33.1], [-4.4, -0.03, 31.65], [-0.9, 2.05, 31.7], [-2.06, 4.08, 30.23], [-5.66, -2.04, 30.3], [-6.8, -0.03, 28.91], [-6.75, 4.09, 47.15], [-4.45, 4.09, 45.78], [-0.83, 6.14, 45.86], [-2.09, -0.02, 44.41], [-5.58, 2.04, 44.31], [-6.83, 4.09, 42.91], [-3.21, 6.14, 42.91], [-0.87, 6.14, 41.16], [-4.42, 4.09, 41.16], [-5.61, 2.04, 39.43], [-2.06, -0.01, 39.43], [-3.24, 6.14, 38.01], [-6.79, 4.09, 38.01], [-0.87, 6.14, 36.6], [-4.42, 4.09, 36.6], [-2.06, -0.01, 34.87], [-5.61, 2.04, 34.87], [-6.8, 4.06, 33.07], [-3.23, 6.15, 33.12], [-4.39, 4.11, 31.64], [-0.9, 6.11, 31.67], [-2.09, -0.17, 30.12], [-5.51, 2.11, 30.08], [-6.98, -3.74, 28.57]], "relaxed_positions_A": [[-2.37, 1.37, 6.61], [-4.73, 2.74, 7.23], [-4.73, 0.0, 9.2], [-2.37, 1.37, 11.06], [-4.73, 2.73, 12.05], [-2.37, 1.37, 14.02], [-4.73, 2.73, 15.01], [-4.73, 0.0, 16.86], [-2.37, 1.37, 18.71], [-4.73, 2.73, 19.7], [-2.37, 1.37, 21.67], [-4.73, 2.73, 22.62], [-4.57, 0.08, 24.53], [-2.36, 1.31, 26.44], [-4.65, 2.53, 27.63], [-4.74, -2.73, 6.61], [-7.1, -1.36, 7.23], [-7.1, 4.1, 9.2], [-4.73, -2.73, 11.06], [-7.1, -1.37, 12.05], [-4.73, -2.73, 14.02], [-7.1, -1.37, 15.01], [0.0, 0.0, 16.86], [-4.73, -2.73, 18.71], [-7.1, -1.37, 19.7], [-4.73, -2.73, 21.67], [-7.1, -1.35, 22.75], [-7.1, 3.99, 24.46], [-4.7, 5.39, 26.53], [0.01, 2.77, 26.12], [-0.0, 5.47, 6.61], [-2.37, -1.36, 7.23], [-2.36, 4.1, 9.2], [0.0, 5.47, 11.06], [-2.37, 6.83, 12.05], [0.0, 5.47, 14.02], [-2.37, 6.83, 15.01], [-2.37, 4.1, 16.86], [0.0, 5.47, 18.71], [-2.37, 6.83, 19.7], [0.0, 5.47, 21.67], [-2.37, -1.37, 22.62], [-2.54, 4.18, 24.53], [-0.09, 5.61, 26.38], [-2.51, -1.35, 27.77], [-6.75, -0.03, 47.13], [-4.45, -0.03, 45.76], [-0.83, 2.02, 45.84], [-2.08, 4.07, 44.39], [-5.57, -2.08, 44.29], [-6.82, -0.03, 42.89], [-3.2, 2.02, 42.89], [-0.87, 2.02, 41.14], [-4.42, -0.03, 41.14], [-5.6, -2.08, 39.41], [-2.05, 4.07, 39.41], [-3.23, 2.02, 37.99], [-6.78, -0.03, 37.99], [-0.87, 2.02, 36.58], [-4.42, -0.03, 36.58], [-2.05, 4.07, 34.85], [-5.6, -2.08, 34.85], [-6.77, -0.01, 33.1], [-3.25, 2.0, 33.1], [-4.39, -0.04, 31.66], [-0.89, 2.04, 31.72], [-2.04, 4.07, 30.31], [-5.65, -2.06, 30.36], [-6.8, -0.04, 28.94], [-6.75, 4.07, 47.13], [-4.45, 4.07, 45.76], [-0.83, 6.12, 45.84], [-2.08, -0.03, 44.39], [-5.57, 2.02, 44.29], [-6.82, 4.07, 42.89], [-3.2, 6.12, 42.89], [-0.87, 6.12, 41.14], [-4.42, 4.07, 41.14], [-5.6, 2.02, 39.41], [-2.05, -0.03, 39.41], [-3.23, 6.12, 37.99], [-6.78, 4.07, 37.99], [-0.87, 6.12, 36.58], [-4.42, 4.07, 36.58], [-2.05, -0.03, 34.85], [-5.6, 2.02, 34.85], [-6.79, 4.05, 33.08], [-3.23, 6.14, 33.12], [-4.39, 4.1, 31.65], [-0.9, 6.11, 31.69], [-2.08, -0.16, 30.19], [-5.52, 2.09, 30.15], [-6.99, -3.74, 28.58]], "largest_force_eV_per_A": 0.025}, "notes_on_the_results": {"warnings": ["In the slab of NaErS₂, the elements' potentials have shifted from the bulk's by amounts that differ by 0.45 eV, and their mean places its edges.", "NaErS₂'s bare levels, and so the dipole, are those of its partly filled plane, and may be far from a real surface's. So may the line-up, where the crystals hardly bond.", "The joined cell has rearranged, moving an atom of Mg in CaMg₂Bi₂ by 1.2 Å, and another search could end elsewhere.", "The comparison with measurements had no search of the whole zone, and took every spin–orbit shift from r²SCAN, so it doesn't test how the edges of CaMg₂Bi₂ are found here."]}, "run_times": ["structure search with the learned potential PET-MAD and D3 (93 atoms): 109 s on 16 vCPUs (Intel Xeon).", "r²SCAN+rVV10 potentials and edges of a bulk crystal in our DFT code, 2 runs (4 to 5 atoms): 5 s each on 16 vCPUs (AMD EPYC).", "HSE06 band edges of a bulk crystal in our DFT code (5 atoms): 15 s on 16 vCPUs (AMD EPYC).", "HSE06 band edges of a bulk crystal in our DFT code (4 atoms): 14 s on 16 vCPUs (AMD EPYC).", "r²SCAN+rVV10 relaxation of a slab in our DFT code, 3 runs (45 to 93 atoms): 19 to 113 s each on 16 vCPUs (AMD EPYC, Intel Xeon).", "r²SCAN+rVV10 single point of a slab in our DFT code, 3 runs (45 to 93 atoms): 30 to 249 s each on 16 vCPUs (AMD EPYC, Intel Xeon).", "HSE06 band edges of CaMg₂Bi₂, at listed points and over the zone, in our DFT code (5 atoms): 13 s on 16 vCPUs (AMD EPYC).", "HSE06 band edges of CaMg₂Bi₂ over the zone, without and with spin–orbit coupling, each started from r²SCAN, in our DFT code (5 atoms): 109 s on 16 vCPUs (Intel Xeon).", "HSE06 band edges of NaErS₂, at listed points and over the zone, in our DFT code (4 atoms): 7 s on 16 vCPUs (Intel Xeon)."]}